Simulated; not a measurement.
{"formula": "ScSAt", "space_group": "Pmmn", "property": "orbital make-up of the electronic states", "method": {"name": "r²SCAN+rVV10, with Löwdin's projections of the states", "program": "our DFT code", "known_error": "In our tests on 61 crystals, our DFT code and VASP agreed within 0.05 eV on a centre and 1 point on a share nine times in ten, but another choice of orbitals often changes a share by 10 to 60% of itself, and typically moves a centre by 0.1 eV, or by 0.3 for an early metal's d and 0.7 for a metal's p."}, "notes": ["Our DFT code projects the states on free atoms' orbitals, made orthogonal by Löwdin's method, and our own script averages over energy, so counts and shares are approximate.", "A shell's centre is the mean energy of the middle 80% of its filled states, over all its element's atoms, and its marks are the means around their 10% and 90% points. Its count includes its share of the bonds, so a formally empty shell has one too.", "Energies are from the valence-band top, and states are counted down to −17 eV. A shell may have gaps between its marks, so its centre is a mean and needn't be a level. Weight in a distant band can pull a mark far out, and the centre too.", "The shares of the highest filled and the lowest empty state are means over any states that are degenerate with them. Those within 0.3 eV can differ, since a flatter band nearby can outweigh that state.", "The rest of the states lies in shells that aren't named, such as most elements' outer s, or in no orbital, as between the atoms. Most metals' empty p shells aren't projected on, so their neighbours' counts and shares take in part of that weight.", "The d shell of Sc is wide enough to take in part of the neighbours' states, so its weight in the filled states can be too high.", "These states are calculated without spin–orbit coupling, which would split At 6p.", "The remaining notes are on the crystal's structure and ground state.", "Nearly all the compounds of At from which the hull is built are copies of like elements' compounds, so a missing competing phase is likelier than usual.", "Spin–orbit coupling, left out unless a result names it, is strong in At. In our r²SCAN tests it raised four astatides' formation energies by 0.2 eV per At atom, lowered KAtF₄'s by as much, and narrowed the astatides' gaps by up to 0.9 eV.", "The gap in r²SCAN+rVV10 is typically 20 to 30% too narrow, by our tests.", "With spin–orbit coupling a gap in r²SCAN+rVV10 is usually too narrow, so it needn't be nearer the real one than the gap without."], "values": {"filled_shells": {"Sc 3d": {"electrons_per_atom": 1.6, "centre_eV": null, "lower_mark_eV": null, "upper_mark_eV": -1.1}, "S 3p": {"electrons_per_atom": 4.8, "centre_eV": -2.99, "lower_mark_eV": -4.4, "upper_mark_eV": -1.5}, "At 6p": {"electrons_per_atom": 5.3, "centre_eV": -1.71, "lower_mark_eV": -3.2, "upper_mark_eV": -0.7}}, "shares_within_0.3_eV_of_the_valence_band_top_percent": {"At 6p": 76, "S 3p": 16, "Sc 3d": 7, "the rest": 2}, "shares_within_0.3_eV_of_the_conduction_band_bottom_percent": {"Sc 3d": 83, "At 6p": 6, "S 3p": 5, "the rest": 5}, "shares_of_the_highest_filled_state_percent": {"At 6p": 76, "S 3p": 20, "Sc 3d": 3, "the rest": 1}, "shares_of_the_lowest_empty_state_percent": {"Sc 3d": 85, "At 6p": 6, "S 3p": 4, "the rest": 5}}, "structure": {"origin_choice": 2, "cell": {"a": 3.958, "b": 5.063, "c": 9.21}, "sites": [["Sc", "2a", 0.25, 0.25, 0.1072], ["S", "2b", 0.25, 0.75, 0.073], ["At", "2b", 0.25, 0.75, 0.6519]], "relaxed_in": "r²SCAN+rVV10", "starting_structure": "a guess, made by putting other elements into another crystal's structure, with its cell estimated from like compounds, by learned potentials and a fit to DFT's volumes"}, "ground_state": {"method": "r²SCAN+rVV10", "program": "our DFT code", "energy_above_hull_meV_per_atom": 0, "magnetic_order": "none"}, "notes_on_the_results": {"notes": ["Part of Sc 3d lies far down, among the s bands, which pull its lower mark down to −8.7 eV, and can pull its centre too, which comes out at −2.83 eV, so neither is given as a value."]}, "run_times": {"this_property": ["Our DFT code, r²SCAN+rVV10 single point with density of states (6 atoms, 105 k-points, 924-point k-mesh for the density of states): 15 s on 16 vCPUs (Intel Xeon)."]}}